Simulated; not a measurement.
{"property": "local vibrational modes of a defect", "host": "rutile GeO₂", "formula": "GeO2", "defect": "Ga on a site of Ge paired with N on a site of O", "symbol": "Ga_Ge–N_O", "charge": "+4", "space_group_of_the_host": "P4_2/mnm", "series": ["Local modes of N on a site of O paired with another defect, in rutile GeO₂", "Local modes of Ga_Ge–N_O in rutile GeO₂, by charge", "Local modes of Ga_Ge–N_O(+4) across hosts"], "method": "Every value is calculated by DFT, and not measured, in the plane-wave PAW program VASP 6.6.1, and is in the meta-GGA r²SCAN unless it's under another method's name. The cell has 84 sites, on the lattice of r²SCAN in our DFT code, with one mean-value k-point, a cutoff of 500 eV and the PAW files Ga_d_GW, Ge_d, N_GW_new and O_GW_new. Its charge has a uniform background, and its forces no correction for that. Each run began with a rough one in PBEsol, from neutral atoms, whose mismatch in charge can set off a BRMIX warning there. The form and spin that it starts from were the lowest at this charge in HSE06, in a search of many sites, shapes and spins in our DFT code, on an earlier build, in which this charge is stable for some Fermi levels. That leaves out states whose carrier spreads into the host's bands. Such a search misses a lower form in about 4% of cases. r²SCAN relaxed that start, and moved the light atom (N#1) by ±0.02 Å along three axes. The other force constants began as the perfect supercell's in r²SCAN, with guessed springs for new bonds. Those that a local mode needs were then calculated, by further moves along it, until at least 95% of it lay along calculated moves. That analysis is by our own code. To compare methods, the screened hybrid HSE06 and the GGAs PBEsol and RPBE were each set to relax the defect in that cell, and to move it there along the highest of those modes, up to three (only the highest of a degenerate set), allowing for a small change in their shape. All keep that one lattice. Each method's own would change its values. There is no dispersion term, spin–orbit coupling, temperature or zero-point expansion of the lattice.", "lab_check": "For modes of heavier atoms, r²SCAN passed a check against 45 measured lines in semiconductors, with none in an oxide. It found no mode for one. Its harmonic values of the rest were 2.0% off on average and 9% at worst, and its changes between defects in one host were 8% off, with the right sign in 269 of the 270 that were over 3%. HSE06 was about 2% off, and PBEsol and RPBE 3 to 4% too low. Over both H and heavier atoms, 45 isotope shifts were 4.6% off. Most of the measured lines were read in abstracts, reviews and tables, and no mode in a gap of the host's bands was among them.", "known_error": "In 95 defects in oxides, nitrides and other crystals with wide gaps, a cell of about twice this size changed local modes by 0.5% on average and 2.6% at most, but for one that relaxed otherwise. A 2×2×2 k-mesh changed those of about 120 defects by 0.2% on average and 3% at most. Harder PAW files at 950 eV changed 115 defects' modes by 0.5% on average and 7% at most. Moving every atom changed three defects' by at most 0.2%. A mode near a band's edge can count as local in one cell and not in another, and one can be missed if it's weakly localised, above all in a gap, or if it lies mostly on a displaced neighbour. Under 1,000 cm⁻¹ HSE06's values, which come from its forces, are now and then rough. ", "definitions": "A local mode here lies outside the perfect crystal's phonon bands (over 1% above their top, or in a gap and 2.5% clear of them), and has at least 30% of its kinetic energy on the light atoms and their neighbours. The defect's other atoms may have modes of their own, which are given apart, and only where they were calculated and lie over 2% above the bands. The point group is that of the atoms within about 3 Å of the defect, to 0.05 Å. Modes that it makes degenerate are given as one, at their mean, since the cell's shape and its k-points can split them, and can lower the point group too. Wavenumbers are harmonic unless they're called anharmonic, and are for each element's commonest isotope. Whether a mode shows in infrared absorption or Raman scattering isn't calculated. A light atom's force constants and own wavenumbers are with every other atom held, along its three principal axes, and aren't lines of a spectrum. Its quartiles are those of the wavenumbers among which its kinetic energy along that axis is shared once all atoms move. Inside the host's bands these are rough, since they rest mostly on the perfect crystal's force constants, and are no sharp lines. A small v is a vacancy.", "notes": ["The perfect host's force constants were calculated with the PAW file Ge_d_GW in place of Ge_d.", "In the search this charge was not stable in r²SCAN, so it may not occur in equilibrium."], "structure_in_r²SCAN": {"shape": "One Ga lies between the sites, with 4 O at 1.76 to 1.90 Å. One N lies between the sites, with 2 O at 1.26 to 1.28 Å. A 6-fold site of Ge is empty, 1.46 Å from the Ga and 1.19 Å from the N. A 3-fold site of O is empty, 2.91 Å from the Ga and 1.75 Å from the N. The two empty sites are 1.88 Å apart. Those two atoms are 2.64 Å apart.", "point_group": "C1", "atoms_Å": {"N#1": "0.000 0.000 0.000", "O#2": "-1.250 -0.148 0.001", "O#3": "0.515 0.151 1.159", "Ga#4": "-0.307 2.624 -0.119"}, "largest_force_left_eV/Å": 0.007}, "electrons_in_r²SCAN": {"net_spin_μB": 0, "least_gap_within_one_spin_at_the_k_point_eV": 1.89, "energies_of_other_net_spins_above_it_unrelaxed_eV": {"2 μB": 1.95}}, "top_of_the_host's_phonon_bands_in_r²SCAN": "864 cm⁻¹, from the force constants of a perfect cell of 144 sites. Those lack the long-range field of the longest longitudinal optical waves, which may lie higher, or in a gap. Without that field a gap among the optical bands can also close, and a mode in it then isn't listed.", "local_modes": [{"r²SCAN_wavenumber_cm⁻¹": 1272, "degeneracy": 1, "lies": "47% above the host's phonon bands", "motion": "It mainly stretches O#2–N#1.", "shares_of_its_kinetic_energy": {"N#1": 0.52, "O#2": 0.37, "O#3": 0.1}, "moves_for_a_longest_of_1": {"N#1": "0.81 0.08 -0.58", "O#2": "-0.77 -0.10 0.14", "O#3": "0.05 0.07 0.41"}, "changes_of_bonds_with_those_moves": {"N#1–O#2": 1.59, "N#1–O#3": 0.59}, "direction_of_N#1's_move": "55° from the c axis", "isotopes_in_r²SCAN": [{"change": "¹⁵N in place of ¹⁴N at N#1", "wavenumber_cm⁻¹": 1251, "shift_cm⁻¹": -21.9}, {"change": "¹⁸O in place of ¹⁶O at O#2", "wavenumber_cm⁻¹": 1247, "shift_cm⁻¹": -25.2}], "by_method_cm⁻¹": {"r²SCAN": 1272, "HSE06": 1379, "PBEsol": 1240, "RPBE": 1232}, "methods'_range_as_%_of_their_mean": 11.5}, {"r²SCAN_wavenumber_cm⁻¹": 1169, "degeneracy": 1, "lies": "35% above the host's phonon bands", "motion": "It mainly stretches O#3–N#1.", "shares_of_its_kinetic_energy": {"N#1": 0.64, "O#3": 0.27, "O#2": 0.06}, "moves_for_a_longest_of_1": {"N#1": "-0.61 -0.12 -0.78", "O#2": "0.26 0.03 0.08", "O#3": "0.17 0.08 0.58"}, "changes_of_bonds_with_those_moves": {"N#1–O#2": -0.88, "N#1–O#3": 1.58}, "direction_of_N#1's_move": "38° from the c axis", "isotopes_in_r²SCAN": [{"change": "¹⁵N in place of ¹⁴N at N#1", "wavenumber_cm⁻¹": 1144, "shift_cm⁻¹": -25.1}, {"change": "¹⁸O in place of ¹⁶O at O#3", "wavenumber_cm⁻¹": 1150, "shift_cm⁻¹": -18.7}], "by_method_cm⁻¹": {"r²SCAN": 1169, "HSE06": 1302, "PBEsol": 1166, "RPBE": 1130}, "methods'_range_as_%_of_their_mean": 14.4}], "modes_above_the_bands_on_the_defect's_other_atoms": [{"r²SCAN_wavenumber_cm⁻¹": 907, "atom_with_the_largest_share": "O (56%), 4.6 Å from the nearest light atom, with Ge at 1.77 Å, Ge at 1.84 Å and Ge at 1.88 Å"}, {"r²SCAN_wavenumber_cm⁻¹": 898, "atom_with_the_largest_share": "O (44%), 2.8 Å from the nearest light atom, with Ga at 1.76 Å, Ge at 1.87 Å and Ge at 1.88 Å"}, {"r²SCAN_wavenumber_cm⁻¹": 887, "atom_with_the_largest_share": "O (27%), 6.0 Å from the nearest light atom, with Ge at 1.83 Å, Ge at 1.87 Å and Ge at 1.89 Å"}], "light_atoms_in_r²SCAN": [{"atom": "N#1", "neighbours_Å": {"O#2": 1.258, "O#3": 1.277}, "angle_between_them_°": 114, "principal_axes": [{"axis": "0.97 0.12 -0.19", "force_constant_eV/Å²": 50.3, "own_wavenumber_cm⁻¹": 988, "quartiles_cm⁻¹": [310, 1170, 1270]}, {"axis": "0.19 0.07 0.98", "force_constant_eV/Å²": 46.3, "own_wavenumber_cm⁻¹": 949, "quartiles_cm⁻¹": [260, 1170, 1170]}, {"axis": "0.13 -0.99 0.04", "force_constant_eV/Å²": 9.4, "own_wavenumber_cm⁻¹": 427, "quartiles_cm⁻¹": [340, 430, 500]}]}], "bonds_by_method_Å": {"mean from N#1 to O#2 and O#3": {"r²SCAN": 1.268, "HSE06": 1.249, "PBEsol": 1.272, "RPBE": 1.279}}, "host_crystal": {"primitive_cell_Å": ["0.0000 0.0000 2.8701", "4.4116 0.0000 0.0000", "0.0000 4.4116 0.0000"], "supercell_matrices": {"84 sites": [[3, -1, 0], [0, -2, -1], [-1, 1, -2]]}}, "run_times": ["r²SCAN relaxation, force constants and local modes, in VASP, in the small cell (84 atoms): 10,183 s on 16 vCPUs (AMD EPYC).", "HSE06 relaxation and displacements, in VASP, in the small cell (84 atoms): 7,040 s on 32 vCPUs (AMD EPYC).", "PBEsol relaxation and displacements, in VASP, in the small cell (84 atoms): 793 s on 16 vCPUs (AMD EPYC).", "RPBE relaxation and displacements, in VASP, in the small cell (84 atoms): 723 s on 16 vCPUs (AMD EPYC).", "r²SCAN single point at another spin, in VASP, in the small cell (84 atoms): 254 s on 16 vCPUs (Intel Xeon)."]}